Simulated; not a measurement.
{"formula": "Mn2Pt9As", "space_group": "P4/mmm", "property": "Bader charges", "method": {"name": "r²SCAN, with Bader's analysis of the density", "program": "our DFT code", "known_error": "In our tests on over 100 crystals, our DFT code's and VASP's mean charges of an element differed by 0.01 e in the median, and by about 0.3 e at most, in perchlorates, where our DFT code's match a calculation with all the electrons."}, "notes": ["Sites are numbered by element in the order of the structure's list, and are given only where an element's atoms differ by 0.05 e or more.", "A Bader charge is not an oxidation state: in a salt it's usually smaller, and in an alloy it also counts how the atoms share the space.", "Our own script averages the atoms' charges, and gives any maximum of the density on a bond between two like atoms of a non-metal or metalloid to those atoms.", "Electrons between the atoms, as in an electride, count as an atom's unless the density has a maximum there.", "The values leave out spin–orbit coupling.", "The remaining notes are on the crystal's structure and ground state.", "r²SCAN can give a metal moments that are too large, or that the real one lacks, and can choose the wrong order."], "caution": "The crystal's structure or ground state is in some doubt; see the notes after the results.", "structure": {"cell": {"a": 3.91, "c": 11.923}, "sites": [["Mn", "2g", 0, 0, 0.3373], ["Pt", "1c", 0.5, 0.5, 0], ["Pt", "2e", 0, 0.5, 0.5], ["Pt", "2h", 0.5, 0.5, 0.3353], ["Pt", "4i", 0, 0.5, 0.1715], ["As", "1a", 0, 0, 0]], "relaxed_in": "r²SCAN", "starting_structure": "a guess, made by putting other elements into a known structure and scaling its cell"}, "values": {"mean_charges_e": {"Mn": 1.13, "Pt": -0.31, "As": 0.5}, "charges_of_unlike_sites_e": {"Pt1": -0.21, "Pt2": -0.38, "Pt3": -0.35, "Pt4": -0.27}, "mean_basin_volumes_Å3": {"Mn": 9.5, "Pt": 16.6, "As": 13.7}}, "ground_state": {"method": "r²SCAN", "program": "our DFT code", "energy_above_hull_meV_per_atom": 88, "magnetic_order": "ferromagnetic", "kind_of_order_is_decided_in_this_method": false}, "notes_on_the_results": {"notes": ["The remaining notes are on the crystal's structure and ground state.", "The magnetic order is undecided, since the lowest states are too close to rank with confidence."]}, "run_times": {"this_property": ["Our DFT code, r²SCAN single point with Bader charges (12 atoms, 648 k-points, spin-polarised): 44 s on 16 vCPUs (Intel Xeon)."]}}